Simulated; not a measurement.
{"series": "Single impacts of Ne at 25 eV on amorphous Si₃N₄, along the normal, aimed at point 1 of an evenly scattered sequence", "what_changes": "the surface's ending or coverage, and with it the atoms at the aim", "about": "These values are gathered from the members' own records, and the series may have further members that aren't given here. A pair of members is compared in the methods that have both. The methods disagree on it if two put it in opposite orders, each by more than any stated margin, and it's otherwise too close to tell if one is within that margin. Signs are counted likewise. A percentage is null where the mean size is within the margin. Agreement between methods doesn't show that they're right.", "quantities": [{"quantity": "the share of its energy that the projectile takes away, in %", "methods_and_checks": ["Each value is from one trajectory of a neutral atom into a slab at rest, by Born–Oppenheimer dynamics in VASP in the functional that is named. It hasn't been checked against measurements. The periodic cells are small, which can change what leaves and the damage. Such cells were tested against much larger ones with Ar, on a learned potential. Where either cell lost an atom off its top, both lost as many in about 70%. The counts of broken bonds differed by 28% of their mean. Bonds are judged by distance."], "members": [{"member": "a rearranged form of amorphous Si₃N₄ with F and NH", "note": "In r²SCAN: The Ne is reflected, and keeps 5.65 eV (22.6% of its energy). Nothing else leaves within 201 fs. No bond is left broken or new.", "r²SCAN": 22.6}, {"member": "a rearranged form of amorphous Si₃N₄ with NH₂ and NH", "note": "In r²SCAN: The Ne is reflected, and keeps 4.02 eV (16.1% of its energy). Nothing else leaves within 257 fs. No bond is left broken or new.", "r²SCAN": 16.1}]}, {"quantity": "the projectile's greatest depth beneath the top layer of Si atoms, in Å", "methods_and_checks": ["Each value is from one trajectory of a neutral atom into a slab at rest, by Born–Oppenheimer dynamics in VASP in the functional that is named. It hasn't been checked against measurements. That layer's height is the one above which the slab at rest has about one such atom per 30 Å²."], "members": [{"member": "a rearranged form of amorphous Si₃N₄ with F and NH", "note": "Its highest Si, which is bonded to 3 N and 1 F, lies 0.5 Å above that layer, and its highest atom of any kind 2.0 Å.", "r²SCAN": -0.94}, {"member": "a rearranged form of amorphous Si₃N₄ with NH₂ and NH", "note": "Its highest Si, which is bonded to 4 N, lies 1.3 Å above that layer, and its highest atom of any kind 3.6 Å.", "r²SCAN": 1.43}]}, {"quantity": "the greatest kinetic energy of any of the slab's atoms, in eV", "methods_and_checks": ["Each value is from one trajectory of a neutral atom into a slab at rest, by Born–Oppenheimer dynamics in VASP in the functional that is named. It hasn't been checked against measurements."], "members": [{"member": "a rearranged form of amorphous Si₃N₄ with F and NH", "r²SCAN": 3.8}, {"member": "a rearranged form of amorphous Si₃N₄ with NH₂ and NH", "r²SCAN": 5.15}]}, {"quantity": "the potential energy at the step with the greatest force on the projectile, in eV", "methods_and_checks": ["Single points in VASP on structures from one r²SCAN trajectory for each member, counted from the slab at rest and the projectile far away. All the methods share those structures, and what an impact leaves is partly chance, so their agreement doesn't make a jump between members a trend. No such energy has been checked against a measurement."], "members": [{"member": "a rearranged form of amorphous Si₃N₄ with F and NH", "r²SCAN": 12.88, "r²SCAN+rVV10": 12.78, "PBEsol": 12.54, "RPBE": 13.59}, {"member": "a rearranged form of amorphous Si₃N₄ with NH₂ and NH", "r²SCAN": 9.98, "r²SCAN+rVV10": 9.85, "PBEsol": 9.78, "RPBE": 10.84, "HSE06": 10.1}], "agreement": {"margin": 0.2, "all methods": {"on_each_member's_sign": {"agree": 2, "disagree": 0}, "on_each_pair's_order": {"agree": 1, "disagree": 0}}, "r²SCAN+rVV10 against r²SCAN": {"on_each_member's_sign": {"agree": 2, "disagree": 0}, "on_each_pair's_order": {"agree": 1, "disagree": 0}, "mean_difference": -0.115, "mean_absolute_difference_as_percent_of_the_mean_size": 1.0, "mean_absolute_difference_in_changes_between_members_as_percent_of_their_mean_size": 1.0}, "PBEsol against r²SCAN": {"on_each_member's_sign": {"agree": 2, "disagree": 0}, "on_each_pair's_order": {"agree": 1, "disagree": 0}, "mean_difference": -0.27, "mean_absolute_difference_as_percent_of_the_mean_size": 2.4, "mean_absolute_difference_in_changes_between_members_as_percent_of_their_mean_size": 4.8}, "RPBE against r²SCAN": {"on_each_member's_sign": {"agree": 2, "disagree": 0}, "on_each_pair's_order": {"agree": 1, "disagree": 0}, "mean_difference": 0.785, "mean_absolute_difference_as_percent_of_the_mean_size": 6.9, "mean_absolute_difference_in_changes_between_members_as_percent_of_their_mean_size": 5.2}}}]}